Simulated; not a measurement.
{"subject": "Segregation of Ta to the Σ27 (115)[1-10] symmetric tilt boundary of Cu (fcc)", "series": ["Guests at the Σ27 (115)[1-10] symmetric tilt boundary of Cu (fcc), in which the guest changes", "Ta at the grain boundaries of Cu (fcc), in which the boundary changes", "Ta at the Σ27 (115)[1-10] symmetric tilt boundary of fcc metals, in which the host changes"], "method": "Plane-wave PAW r²SCAN, at a cutoff of 450 eV, with no spin–orbit coupling, zero-point energy or entropy. The periodic cell has 216 sites and one guest for every 1.00 nm² of the boundary, 7.6 Å from its images. Its size is fixed, and its second boundary, whose atoms are held, is 12.5 Å away. The learned potential PET-MAD proposed forms at the boundary from 25 starts. r²SCAN relaxed 7 of those forms, mostly the likeliest to be lowest. The perfect crystal, in a cell of 108 sites, was searched likewise. The starts had the guest both on sites and in holes, and an atom that it replaces goes to the perfect crystal. A guest beside a vacancy wasn't tried, and a large one may lie lower there. Relaxations ran to 0.015 eV/Å, looser than the program's default, on 3 k-points with a Gaussian smearing of 0.25 eV. Each energy is a single point on 24 k-points, at a smearing of 0.15 eV, with a search for lower electronic states, extrapolated to no smearing. In those the program solves a few k-points and interpolates to the rest, which isn't its default, and the search's trials take a coarser mesh. The other cells' meshes are about as dense. The other methods are such single points on r²SCAN's lowest structures, scaled to their own volume of Cu: PBEsol (360 eV, lengths × 0.9964) and RPBE (360 eV, lengths × 1.0269). Neighbours are an element's atoms up to 1.25 times as far as its nearest. A segregation energy is a form's energy less that of the guest's lowest form in the perfect crystal, so a negative one means that the boundary binds it. Whether the guest would dissolve or precipitate isn't tested.", "known_errors": "In our tests on 14 cases in metals, twice the area moved the lowest segregation energy by 0.04 eV on average (6% of the mean size, and at most 0.20 eV), and the change in the work of separation by 0.05 eV on average (5% of the mean size, and at most 0.39 eV). Harder searches on other potentials found a form over 0.05 eV lower, in the bulk or at the boundary, in none of 40 random cases, and on the faces in 1 of 40.", "lab_check": "This sort missed its lab check, of segregation energies in metals. Differences between guests' enthalpies in one metal were off by 0.43 eV, or 139% of their measured size. The median of three of our higher-energy boundaries stood for a polycrystal. Ours is the lowest site's energy at 0 K, while a measurement is made hot, and averages over many sites.", "clean_boundary": {"method": "r²SCAN", "crystal": "fcc", "sigma": 27, "disorientation_deg": 31.59, "energy_J_m2": 0.767, "excess_volume_A": 0.1, "work_of_separation_J_m2": 3.08, "roomiest_hole_radius_A": 1.9, "roomiest_hole_radius_in_the_bulk_A": 1.79, "repeat_in_coincidence_cells": 2, "found_by": "A search of 4,129 trials on interatomic potentials, ranked by the learned PET-MAD, varied the grains' slide, the boundary's number of atoms and its repeat, at the crystal's composition. r²SCAN relaxed the lowest candidates, and this is the lowest of those that ended soundly, or the simplest that ties with it. Another form lies within 3% of its energy."}, "in_the_perfect_crystal": [{"form": "in place of Cu", "r²SCAN": {"site_without_the_guest": {"neighbours": "12 Cu at a mean 2.53 Å", "Voronoi_volume_A3": 11.4}, "guest_to_neighbours_A": {"Cu": [2.59, 2.59, 2.59, 2.59, 2.59, 2.59, 2.59, 2.59, 2.59, 2.59, 2.59, 2.59]}, "guest_Voronoi_volume_A3": 12.3, "largest_move_of_the_host_A": 0.06, "guest_Bader_charge_e": 1.18}}], "at_the_boundary": [{"form": "in place of Cu, 3.0 Å from the plane (the roomiest site)", "such_places_per_nm2": 6.02, "r²SCAN": {"site_without_the_guest": {"neighbours": "13 Cu at a mean 2.64 Å", "Voronoi_volume_A3": 12.6}, "guest_to_neighbours_A": {"Cu": [2.56, 2.56, 2.66, 2.67, 2.67, 2.7, 2.7, 2.71, 2.71, 2.71, 2.72, 2.74, 2.81]}, "guest_Voronoi_volume_A3": 13.3, "largest_move_of_the_host_A": 0.13, "guest_Bader_charge_e": 1.2, "segregation_energy_eV": -0.57}}, {"form": "in place of Cu, 1.0 Å from the plane", "such_places_per_nm2": 6.02, "r²SCAN": {"site_without_the_guest": {"neighbours": "12 Cu at a mean 2.57 Å", "Voronoi_volume_A3": 12.0}, "guest_to_neighbours_A": {"Cu": [2.56, 2.56, 2.59, 2.61, 2.61, 2.64, 2.64, 2.69, 2.69, 2.69, 2.75, 2.75, 3.11]}, "guest_Voronoi_volume_A3": 13.1, "largest_move_of_the_host_A": 0.23, "guest_Bader_charge_e": 1.19, "segregation_energy_eV": -0.31}}, {"form": "in place of Cu, 2.0 Å from the plane", "such_places_per_nm2": 6.02, "r²SCAN": {"site_without_the_guest": {"neighbours": "12 Cu at a mean 2.56 Å", "Voronoi_volume_A3": 11.7}, "guest_to_neighbours_A": {"Cu": [2.53, 2.53, 2.56, 2.56, 2.59, 2.62, 2.62, 2.64, 2.64, 2.69, 2.69, 2.85]}, "guest_Voronoi_volume_A3": 12.7, "largest_move_of_the_host_A": 0.14, "guest_Bader_charge_e": 1.17, "segregation_energy_eV": -0.13}}, {"form": "in place of Cu, 2.6 Å from the plane", "such_places_per_nm2": 6.02, "r²SCAN": {"site_without_the_guest": {"neighbours": "12 Cu at a mean 2.54 Å", "Voronoi_volume_A3": 11.5}, "guest_to_neighbours_A": {"Cu": [2.56, 2.56, 2.57, 2.57, 2.59, 2.59, 2.59, 2.62, 2.62, 2.63, 2.63, 2.66]}, "guest_Voronoi_volume_A3": 12.4, "largest_move_of_the_host_A": 0.11, "guest_Bader_charge_e": 1.17, "segregation_energy_eV": -0.04}}, {"form": "in place of Cu, 0.3 Å from the plane", "such_places_per_nm2": 6.02, "r²SCAN": {"site_without_the_guest": {"neighbours": "12 Cu at a mean 2.55 Å", "Voronoi_volume_A3": 11.5}, "guest_to_neighbours_A": {"Cu": [2.54, 2.54, 2.55, 2.56, 2.59, 2.6, 2.61, 2.61, 2.62, 2.62, 2.69, 2.85, 3.06]}, "guest_Voronoi_volume_A3": 12.5, "largest_move_of_the_host_A": 0.19, "guest_Bader_charge_e": 1.18, "segregation_energy_eV": -0.02}}, {"form": "in place of Cu, 1.0 Å from the plane", "such_places_per_nm2": 6.02, "r²SCAN": {"site_without_the_guest": {"neighbours": "12 Cu at a mean 2.53 Å", "Voronoi_volume_A3": 11.4}, "guest_to_neighbours_A": {"Cu": [2.49, 2.49, 2.56, 2.56, 2.57, 2.58, 2.59, 2.59, 2.65, 2.65, 2.79, 2.79, 2.97]}, "guest_Voronoi_volume_A3": 12.4, "largest_move_of_the_host_A": 0.2, "guest_Bader_charge_e": 1.17, "segregation_energy_eV": 0.1}}, {"form": "in place of Cu, 2.3 Å from the plane (the tightest site)", "such_places_per_nm2": 6.02, "r²SCAN": {"site_without_the_guest": {"neighbours": "12 Cu at a mean 2.50 Å", "Voronoi_volume_A3": 11.0}, "guest_to_neighbours_A": {"Cu": [2.52, 2.52, 2.55, 2.55, 2.56, 2.57, 2.59, 2.59, 2.6, 2.6, 2.61, 2.62]}, "guest_Voronoi_volume_A3": 12.0, "largest_move_of_the_host_A": 0.24, "guest_Bader_charge_e": 1.17, "segregation_energy_eV": 0.35}}], "lowest_form": {"segregation_energy_eV": {"r²SCAN": -0.57, "PBEsol": -0.58, "RPBE": -0.42}, "agreement": "The methods agree on the sign. In r²SCAN, PBEsol and RPBE the boundary binds the guest. They span 0.16 eV, or 28% of the largest."}, "cohesion": {"method": "The cell is parted at the weakest cut that was found for the clean boundary (others may be as weak) by 13 Å of vacuum, with a dipole correction, and relaxed. The change in the work of separation is the guest's energy on the faces less that in its lowest form at the boundary (Rice and Wang's measure), so a positive one strengthens it and a negative one embrittles it. This is ideal brittle parting, with no plasticity, and it matters only as far as the guest gathers there. r²SCAN relaxed 3 of the potential's forms on the faces.", "lab_check": "This sort passed its lab check, of the sign of a guest's effect on cohesion in metals. Most of those measurements are loose, and the size of the change is unchecked.", "with_the_guest_in_its_lowest_form_on_or_just_under_either_face": {"form": "in place of Cu, 2.3 Å beneath the outermost plane of a face", "r²SCAN": {"site_without_the_guest": {"neighbours": "12 Cu at a mean 2.53 Å", "Voronoi_volume_A3": 11.4}, "guest_to_neighbours_A": {"Cu": [2.49, 2.49, 2.55, 2.55, 2.61, 2.61, 2.61, 2.62, 2.62, 2.62, 2.65, 2.69]}, "guest_Voronoi_volume_A3": 12.3, "largest_move_of_the_host_A": 0.19, "guest_Bader_charge_e": 1.17, "change_in_work_function_eV": -0.07, "segregation_energy_eV": -0.25}, "change_in_work_of_separation_eV_per_guest": {"r²SCAN": 0.33, "PBEsol": 0.32, "RPBE": 0.18}, "at_this_coverage": {"r²SCAN": {"J_m2": 0.05, "percent_of_the_clean_work": 1.7}}, "agreement": "The methods agree on the sign. In r²SCAN, PBEsol and RPBE it raises the work of separation of the boundary. They span 0.15 eV, or 45% of the largest."}, "with_the_guest_left_where_that_cut_finds_it": "That cut misses the guest, which stays 2.9 Å under a face."}, "structure": {"about": "The lowest form at the boundary, relaxed in r²SCAN, in Å, from the guest outwards. The boundary is normal to z.", "cell": [[7.585, 0.0, 0.0], [0.0, 13.138, 0.0], [0.0, 0.0, 24.966]], "atoms": "Ta 0.00 0.00 0.00; Cu 2.56 -0.01 -0.01; Cu -2.56 -0.02 -0.01; Cu 1.27 -2.11 1.01; Cu -1.28 -2.11 1.01; Cu -0.01 2.65 0.32; Cu 1.27 1.28 2.01; Cu -1.28 1.27 2.01; Cu 1.27 -0.66 -2.30; Cu -1.28 -0.66 -2.30; Cu 1.27 1.73 -1.66; Cu -1.28 1.73 -1.66; Cu -0.01 -2.48 -1.18; Cu -0.01 -0.81 2.69; Cu 2.52 2.60 0.32; Cu -2.53 2.59 0.31; Cu 2.52 -2.44 -1.16; Cu -2.53 -2.45 -1.17; Cu 2.51 -0.81 2.68; Cu -2.53 -0.81 2.68; Cu 0.00 1.02 -3.72; Cu 3.78 -2.08 1.00; Cu 3.79 1.24 1.98; Cu 3.79 1.70 -1.65; Cu 3.79 -0.66 -2.29; Cu 1.25 -4.31 -0.10; Cu -1.28 -4.31 -0.10; Cu 1.25 4.16 -1.30; Cu -1.27 4.16 -1.30; Cu 1.25 3.79 2.25; Cu -0.01 -4.09 2.06; Cu -1.28 3.78 2.25; Cu 1.25 0.53 4.38; Cu 0.00 -1.40 -4.37; Cu -1.28 0.53 4.38; Cu -2.53 1.02 -3.72; Cu 2.53 1.02 -3.72; Cu 1.26 -3.16 -3.27; Cu -1.27 -3.16 -3.27; Cu 0.00 3.41 -3.30; Cu -0.02 2.63 3.96; Cu 1.25 -2.80 3.67; Cu -1.28 -2.80 3.67; Cu -0.02 5.12 0.66; Cu 2.52 -4.09 2.06; Cu -2.55 -4.09 2.06; Cu -2.53 -1.40 -4.38; Cu 2.54 -1.40 -4.38; Cu 2.52 2.63 3.96; Cu 2.53 3.42 -3.30; Cu -2.54 3.41 -3.30; Cu -2.55 2.63 3.96; Cu -0.01 -4.93 -2.20; Cu -0.02 -1.43 5.24; Cu 2.51 5.09 0.65; Cu 3.78 -4.30 -0.10; Cu -2.55 5.09 0.65; Cu 3.78 4.14 -1.29; Cu 3.78 3.76 2.23; Cu 3.78 0.53 4.36; Cu -1.25 0.25 -5.71; Cu 1.27 0.25 -5.71; Cu 3.79 -3.14 -3.25; Cu 2.52 -4.92 -2.19; Cu 3.78 -2.79 3.66; Cu -2.54 -4.92 -2.19; Cu 2.51 -1.43 5.23; Cu -2.55 -1.43 5.23; Cu -1.26 2.67 -5.29; Cu 1.27 2.67 -5.29; Cu 1.26 -6.13 1.58; Cu -1.29 -6.13 1.58; Cu -0.01 5.80 -2.87; Cu -0.01 5.70 3.27; Cu 0.00 -3.87 -5.35; Cu 1.25 2.33 6.08; Cu -1.28 2.33 6.08; Cu 1.25 6.56 -0.86; Cu -1.28 6.56 -0.86; Cu 1.26 -5.38 3.99; Cu -1.28 -5.38 3.99; Cu -0.01 -3.93 5.59; Cu -3.78 0.25 -5.71; Cu -1.26 -2.04 -6.44; Cu 1.27 -2.04 -6.44; Cu 1.24 0.02 6.78; Cu -1.28 0.02 6.78; Cu 2.52 5.80 -2.86; Cu -2.54 5.80 -2.86; Cu 1.25 4.60 5.05; Cu -1.28 4.60 5.05; Cu 2.52 5.69 3.27; Cu -3.79 2.66 -5.30; Cu -2.55 5.69 3.27; Cu 2.53 -3.87 -5.34; Cu -2.53 -3.87 -5.35; Cu 1.26 5.11 -4.93; Cu -1.27 5.11 -4.93; Cu 1.26 -5.67 -4.28; Cu -1.27 -5.67 -4.28; Cu 2.52 -3.93 5.59; Cu -2.54 -3.93 5.59; Cu 3.78 -6.15 1.57; Cu 0.01 1.72 -7.24; Cu 3.78 2.33 6.08; Cu 3.78 6.56 -0.86; Cu 1.25 -2.38 7.19; Cu -1.28 -2.38 7.19; Cu 3.78 -5.39 4.00; Cu -3.79 -2.04 -6.45; Cu 3.77 0.02 6.78; Cu 3.78 4.60 5.07; Cu -2.52 1.72 -7.24; Cu 2.54 1.72 -7.24; Cu 3.79 -5.67 -4.28; Cu 3.79 5.11 -4.93; Cu 0.00 4.22 -6.89; Cu -1.26 -0.22 -8.13; Cu 1.27 -0.22 -8.13; Cu -0.01 4.15 7.18; Cu -0.01 1.65 8.14; Cu -2.52 4.21 -6.89; Cu 3.78 -2.38 7.19; Cu 2.53 4.21 -6.89; Cu 2.52 4.14 7.18; Cu -2.53 4.14 7.18; Cu 2.51 1.65 8.15; Cu -2.54 1.65 8.14; Cu -1.26 -4.29 -7.49; Cu 1.27 -4.29 -7.49; Cu -0.01 -0.76 8.78; Cu -0.01 -6.51 6.00; Cu 0.01 -2.30 -8.57; Cu -3.79 -0.22 -8.13; Cu 1.26 -4.81 7.57; Cu -1.27 -4.81 7.57; Cu 0.00 -6.33 -6.52; Cu 2.52 -0.76 8.78; Cu -2.54 -0.76 8.78; Cu 2.52 -6.51 6.00; Cu -2.53 -6.51 6.00; Cu -2.52 -2.30 -8.57; Cu 2.53 -2.30 -8.57; Cu -1.26 3.07 -8.81; Cu 1.27 3.07 -8.81; Cu -3.79 -4.29 -7.49; Cu -2.53 -6.33 -6.52; Cu 2.53 -6.33 -6.52; Cu 0.00 -3.14 9.20; Cu 3.79 -4.81 7.57; Cu 0.01 1.12 -9.81; Cu 1.26 3.42 9.23; Cu -1.27 3.41 9.23; Cu 2.53 -3.14 9.20; Cu -2.53 -3.14 9.20; Cu -3.79 3.07 -8.81; Cu -2.52 1.12 -9.81; Cu 2.53 1.12 -9.81; Cu -1.26 5.96 8.21; Cu 1.26 5.96 8.21; Cu -1.26 5.63 -8.52; Cu 1.27 5.63 -8.52; Cu 1.26 0.90 10.22; Cu -1.27 0.90 10.22; Cu 3.79 3.42 9.23; Cu -1.26 -0.94 -10.53; Cu 1.27 -0.94 -10.53; Cu 0.01 -5.45 -9.24; Cu 3.79 5.96 8.21; Cu -3.79 5.63 -8.52; Cu -1.26 -3.50 -10.24; Cu 1.27 -3.50 -10.24; Cu 3.79 0.90 10.22; Cu 1.26 -1.46 10.84; Cu -1.27 -1.46 10.84; Cu -2.52 -5.45 -9.24; Cu 2.53 -5.45 -9.24; Cu 0.00 -5.52 9.63; Cu -3.79 -0.94 -10.53; Cu 0.01 4.27 -10.48; Cu -2.52 -5.52 9.63; Cu 2.53 -5.52 9.63; Cu -3.79 -3.50 -10.24; Cu 0.00 5.20 10.28; Cu 3.79 -1.46 10.84; Cu -2.52 4.27 -10.48; Cu 2.53 4.27 -10.48; Cu 0.00 2.70 11.29; Cu -2.52 5.20 10.28; Cu 2.53 5.20 10.28; Cu -1.26 2.28 -11.55; Cu 1.27 2.28 -11.55; Cu -2.53 2.70 11.28; Cu 2.53 2.70 11.28; Cu -1.26 -3.89 11.21; Cu 1.27 -3.89 11.21; Cu -3.79 2.28 -11.55; Cu 0.00 -2.35 -12.16; Cu 0.00 0.24 12.45; Cu -3.79 -3.89 11.21; Cu -2.53 -2.35 -12.16; Cu 2.53 -2.35 -12.16; Cu -1.26 6.35 -10.92; Cu 1.27 6.35 -10.92; Cu 2.53 0.24 12.44; Cu -2.53 0.24 12.45; Cu 0.01 -4.85 -11.81; Cu -2.52 -4.85 -11.81; Cu 2.54 -4.85 -11.81; Cu -3.79 6.35 -10.92; Cu -1.26 4.54 12.35; Cu 1.27 4.54 12.35; Cu -1.25 -6.31 11.62; Cu 1.28 -6.30 11.62; Cu -3.79 4.54 12.35; Cu -3.78 -6.30 11.62"}, "run_times": ["relaxations with the learned potential PET-MAD, which propose the guest's sites, 3 runs (108 to 216 atoms): 130 to 407 s each on 16 vCPUs (AMD EPYC).", "r²SCAN relaxation, 4 runs (108 to 109 atoms): 95 to 391 s each on 8 vCPUs (AMD EPYC).", "r²SCAN single point, with a search for lower electronic states, in the DFT code, 2 runs (108 atoms): 354 to 634 s each on 16 vCPUs (AMD EPYC).", "PBEsol stresses of the perfect crystal, for its lattice, in the DFT code (1 atoms): 4 s on 16 vCPUs (AMD EPYC).", "PBEsol single point, with a search for lower electronic states, in the DFT code, 2 runs (108 atoms): 319 to 618 s each on 8 vCPUs (AMD EPYC).", "RPBE stresses of the perfect crystal, for its lattice, in the DFT code (1 atoms): 5 s on 16 vCPUs (AMD EPYC).", "RPBE single point, with a search for lower electronic states, in the DFT code, 2 runs (108 atoms): 466 to 627 s each on 8 vCPUs (AMD EPYC).", "r²SCAN relaxation, 10 runs (216 atoms): 172 to 721 s each on 16 vCPUs (AMD EPYC, Intel Xeon).", "r²SCAN single point, with a search for lower electronic states, in the DFT code, 11 runs (216 atoms): 40 to 66 s each on one H100.", "PBEsol single point, with a search for lower electronic states, in the DFT code, 4 runs (216 atoms): 34 to 41 s each on one H100.", "PBEsol single point, with a search for lower electronic states, in the DFT code (216 atoms): 695 s on 16 vCPUs (AMD EPYC).", "RPBE single point, with a search for lower electronic states, in the DFT code, 4 runs (216 atoms): 37 to 41 s each on one H100.", "RPBE single point, with a search for lower electronic states, in the DFT code (216 atoms): 2,165 s on 16 vCPUs (Intel Xeon).", "r²SCAN relaxation, 4 runs (216 atoms): 15 to 28 s each on one H100.", "r²SCAN single point, with a search for lower electronic states, in the DFT code (216 atoms): 1,281 s on 32 vCPUs (AMD EPYC)."]}